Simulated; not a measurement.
{"reaction": "AlCl3 + SiCl2 → Al(SiCl3)Cl2", "what": "Insertion in the gas: SiCl2 inserts into the Al–Cl bond.", "about": "One reaction of two uncharged molecules in the gas. The first is a precursor for atomic layer or chemical vapour deposition, a fragment of one or the product of its earlier exchanges, and the other a co-reactant, etchant, by-product or radical that it may meet. Such reactions run where doses overlap, and are only analogues of those on a surface. The reaction was listed by rule, so the same pair may react faster in another way, and its molecules may never have been made. Each is taken as a monomer, though some, such as BH3 and many of Al's, dimerise. Formulas show which atoms are joined, and no multiple bonds.", "method": {"program": "PySCF 2.15.1, in Gaussian basis sets with density fitting. Elements beyond Kr have scalar-relativistic core potentials, and lighter ones no relativity.", "search": "The learned potential OrbMol-v2 searched each molecule's shapes, conformers and spins. It sought the path from random guesses with the bonds half made, and by drawing the free molecules together, and followed each saddle down on both sides. Isomers of one complex are taken to interconvert freely.", "structures": "The lowest few forms of each molecule and the lowest path's saddles were relaxed in ωB97X-D3(BJ), in def2-TZVP with def2-SVP on C and H. So were that path's intermediates, and the reactants' complex and the deepest one where the potential binds them by over 34 kJ/mol, in one whole spin. That functional also gave the harmonic vibrations (by finite differences), the dipoles, the Mayer bond orders and the Hirshfeld charges, whose free atoms are spherical, spin-restricted Hartree–Fock ones.", "energies": "Single points on those structures in def2-TZVPD, with no counterpoise correction. ωB97M-V is the main method, and each molecule has the spin that is lowest in it. Open shells are unrestricted, and so is a singlet saddle, pair's complex or molecule with a partly filled d shell, where ωB97X-D3(BJ) finds that lower. Those states were tested for stability only in that functional, from which the others start. The d⁰ molecules of Cr, Ru and Os were tested too, unless a doubt says otherwise, but are taken as open shells only where all four functionals prefer that by 8 kJ/mol or more, since exact exchange favours it. Other singlet molecules are restricted and untested. r²SCAN has no exact exchange, and usually puts barriers too low. Spin–orbit coupling is left out, but for the levels of free O, OH and halogen atoms, which are from separate first-order PBE0 runs in our DFT code.", "CCSD(T)": "On restricted Hartree–Fock orbitals with a frozen core, in def2-TZVPP, plus MP2's change on going to def2-QZVPP. It isn't extrapolated to a complete basis. Transition metals' outer s and p shells, and the d shells of Ga to Br and In to I, are correlated in these valence bases with no counterpoise correction, which overbinds their saddles and complexes (by up to 26 kJ/mol, or 39%, in a few tests in MP2).", "thermal_terms": "Ideal gases at 1 bar, of rigid rotors with unscaled harmonic vibrations, each in one conformer. The entropy of modes under about 100 cm⁻¹ is damped by Grimme's formula. All the methods share these terms.", "rates": "Transition-state theory from the free reactants over each saddle, with Eckart's tunnelling. That is in series with their meeting, as hard spheres 5 Å across, and with the products' parting, by detailed balance with such a meeting (or for a single product, with its falling apart at kT/h). They're forward rates, in the limit of high pressure, with any complex in a steady state. An error of 10 kJ/mol changes one eightfold at 300 °C. The shared entropies' error can be tenfold too, and isn't in the spread."}, "known_errors": ["Against measurements on small molecules, ωB97M-V missed three of our five marks. Its reaction enthalpies are off by 7 kJ/mol on average (8%) in 27 cases with no transition metal, which passed, and by 20 (24%) in 14 with one, which missed. Its 16 rates of abstraction are off threefold on average, which passed. Its 12 other rates are off twentyfold, and their changes between like cases by 106%, which missed. The worst are its only two of transition metals: Ti(NMe2)4 with NH3 is ten million times too slow, for no known reason, and Fe(CO)4 with H2, which changes spin, 20,000 times too fast. Its 20 activation energies are off by 7 kJ/mol (42%), which missed. In that order CCSD(T), which lacks that Ti case, is off by 6%, 16%, elevenfold, eightfold and 21%. Four more cases have no calculated rate. Nearly all the rates are of silanes and germanes, and none is of Mo, W, Ru, Rh or Ir, nor of an exchange between centres, a silylation, an addition to an oxo or a transfer of O.", "In 47 random cases with a rate, most of them small, a separate search from other random starts gave one over ten times higher in 1 (2%), by 300,000 times, and over ten times lower in 2.", "DFT refines only the potential's lowest saddle for a stage, unless that fails. "], "molecules": {"AlCl3": {"spin": "singlet", "reacting_bonds": ["Al–Cl 2.07 Å, order 1.27"], "charges_e": ["Al +0.54"], "dipole_D": 0.0, "symmetry_number": 6}, "SiCl2": {"spin": "singlet", "dipole_D": 0.89, "symmetry_number": 2}, "Al(SiCl3)Cl2": {"spin": "singlet", "reacting_bonds": ["Al–Si 2.41 Å, order 0.87", "Si–Cl 2.04 Å, order 1.20"], "charges_e": ["Al +0.46", "Si +0.20"], "dipole_D": 0.22, "symmetry_number": 2}}, "the_parted_bond_in_the_product": "Al–Cl 3.67 Å, order 0.04", "reaction_enthalpy_at_298_K_kJ_mol": {"ωB97M-V": -74.7, "PW6B95-D3(BJ)": -87.1, "PBE0-D3(BJ)": -104.4, "r²SCAN-D4": -99.1, "CCSD(T)": -83.6, "range": "29.7 kJ/mol, 33% of their mean size", "signs": "agree"}, "of_which_zero_point_kJ_mol": 5.5, "reaction_entropy_at_298_K_J_mol_K": -158.5, "ωB97M-V_reaction_free_energy_at_1_bar_kJ_mol": {"100 °C": -14.5, "200 °C": 2.8, "300 °C": 20.1, "400 °C": 37.3}, "paths": [{"whole_spin": "singlet", "tries": 64, "path": "The lowest found. A lower one may exist.", "stages": [{"no_barrier": "On the potential the free reactants can fall together into the product with no barrier. ωB97X-D3(BJ) single points at 23 places on that approach, from +0 to -119 kJ/mol over those molecules in their lowest spins, show none over 4 kJ/mol, though one between two of them wouldn't show, and that functional and basis tend to bind more than ωB97M-V does."}], "lowest_complexes_found": [{"what": "the reactants' complex", "enthalpy_over_the_free_reactants_at_298_K_kJ_mol": {"ωB97M-V": -86.4, "PW6B95-D3(BJ)": -91.7, "PBE0-D3(BJ)": -95.4, "r²SCAN-D4": -89.7, "range": "9.0 kJ/mol, 10% of their mean size", "signs": "agree"}, "entropy_at_298_K_J_mol_K": -162.3, "parting": ["Al–Cl 2.23 Å, order 0.74"], "forming": ["Al–Si 3.25 Å, order 0.03", "Si–Cl 2.37 Å, order 0.63"], "other_bonds_between_the_two": ["Al–Cl 2.23 Å, order 0.74"], "charge_on_the_first_reactants_atoms_e": -0.08}]}], "rates": {"no_saddle": "The methods enter only by the reaction's free energy, so their agreement says nothing of the rate's error.", "°C": [100, 200, 300, 400], "log10_rate_constant_cm3_per_molecule_and_s": {"ωB97M-V": [-9.5, -9.5, -9.5, -9.5], "PW6B95-D3(BJ)": [-9.5, -9.5, -9.4, -9.4], "PBE0-D3(BJ)": [-9.5, -9.5, -9.4, -9.4], "r²SCAN-D4": [-9.5, -9.5, -9.4, -9.4], "CCSD(T)": [-9.5, -9.5, -9.4, -9.4], "range": [0.0, 0.0, 0.1, 0.1]}, "ωB97M-V_log10_chance_per_collision": [0.0, 0.0, 0.0, -0.1], "ωB97M-V_limited_at_300_°C_by": "the reactants' meeting, so this is only a ceiling, and the need to line up can make the real rate far lower"}, "doubts": ["A single product has to lose its energy in collisions, so at a reactor's low pressure the rate can be far lower, or the product may fall apart in another way."], "run_times": ["search over shapes, conformers and spins, with the learned potential OrbMol-v2, 3 runs (3 to 7 atoms): 10 to 20 s each on 4 vCPUs (AMD EPYC).", "ωB97X-D3(BJ) relaxations and vibrations, and single points in four functionals, in PySCF, 2 runs (3 to 4 atoms): 68 to 74 s each on 4 vCPUs (AMD EPYC).", "ωB97X-D3(BJ) relaxations and vibrations, and single points in four functionals, in PySCF (7 atoms): 283 s on 8 vCPUs (AMD EPYC).", "search for a reaction's path, with the learned potential OrbMol-v2 (7 atoms): 122 s on 16 vCPUs (Intel Xeon).", "ωB97X-D3(BJ) single points along a path, in PySCF (7 atoms): 215 s on 8 vCPUs (Intel Xeon).", "ωB97X-D3(BJ) relaxation of a complex, its vibrations, and single points in four functionals, in PySCF (7 atoms): 432 s on 8 vCPUs (AMD EPYC).", "CCSD(T) in a triple-zeta basis, and MP2 in that and a quadruple-zeta one, in PySCF, 2 runs (3 to 4 atoms): 32 to 81 s each on 4 vCPUs (AMD EPYC).", "CCSD(T) in a triple-zeta basis, and MP2 in that and a quadruple-zeta one, in PySCF (7 atoms): 496 s on 16 vCPUs (AMD EPYC)."]}